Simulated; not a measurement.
{"material": "P4₂/mnm TiO₂(100) on P-3m1 CaMg₂N₂(0001)", "family": "junctions of semiconductors and insulators", "design": {"substrate": "CaMg2N2", "film": "TiO2", "fit": 1}, "method": "One abrupt interface between two stoichiometric slabs in vacuum, at 0 K, with the film strained to the substrate. Indices are on the axes of each space group's standard setting. Each crystal was relaxed beforehand in r²SCAN+rVV10 in VASP. The learned potential PET-MAD ranked its faces and endings, and with D3 chose the arrangement, and but for magnetic metals and some other magnets set the film's thinning and inner displacements and each slab's far face, which DFT holds as they are. r²SCAN+rVV10 in our DFT code (PAW, 480 eV, dipole correction) relaxed up to 6 Å on each side of the interface, and the same atoms of each slab alone, for up to three pairs of endings. The values are those of the pair with the highest work of separation less the cost of its two cuts, which is the potential's less what the bare slabs gain in DFT. Band edges are those of the unstrained bulk crystals in HSE06, plus any spin–orbit shift from r²SCAN in VASP, lined up by the atoms' potentials in each slab's middle, and followed to the interface along any field there.", "check_against_measurements": {"summary": "The valence offsets were compared with published measurements on 103 pairs, whatever face was measured, and the conduction offsets on 40, many of them derived from measured gaps. They were 0.91 and 0.93 eV off (root mean square). Half of the valence offsets were within 0.38 eV, but 19 missed by over 1 eV, and the worst by 3.9 eV. Sorted afterwards, those with a face that is said to be made neutral by a partly filled plane, or with a warning of a field, did no better than predicting no change, and those with a gap of over 6 eV were about 1.2 eV off. The work and the dipole are unchecked. About a fifth of the library was added after this comparison: most of its magnets, ordered alloys and semimetals, every crystal of over 24 atoms, and those with Pr, Nd or a noble gas.", "properties": {"valence offset": {"bar": "missed, with a mean error in a change of 0.92 eV, against a bar of 0.35 and 1.76 for predicting no change", "least_change_taken_as_resolved": "0.95 eV"}, "conduction offset": {"bar": "missed, with a mean error in a change of 0.70 eV, against a bar of 0.35 and 1.42 for predicting no change", "least_change_taken_as_resolved": "0.95 eV"}}}, "warnings": ["Nothing tests how far the two crystals would react in time, or whether this interface could be grown. Other faces, endings or oxygen contents can give very different values."], "caution": "Some of these results are doubtful; see the notes after them.", "substrate": {"formula": "CaMg2N2", "space_group": "P-3m1", "lattice_lengths_A": [3.523, 3.523, 6.041], "face": "(0001)", "cells_in_the_ending": 1, "outer_planes_before_relaxing": "Mg, N at 0.6 Å, Ca at 2.2 Å", "on_the_relaxed_bare_face": "each element's outermost atom lies at a depth of 0.0 Å for Mg, 0.6 Å for N and 2.2 Å for Ca", "hse06_gap_eV": 3.31, "r2scan_rvv10_gap_without_spin_orbit_coupling_eV": 2.78, "spin_orbit_coupling_included": false, "bare_ionisation_energy_eV": 3.78, "bare_electron_affinity_eV": 0.47}, "film": {"formula": "TiO2", "space_group": "P4_2/mnm", "lattice_lengths_A": [4.587, 4.587, 2.957], "face": "(100)", "cells_in_the_ending": 1, "outer_planes_before_relaxing": "O, Ti at 0.9 Å, O at 1.8 Å, O at 2.3 Å", "on_the_relaxed_bare_face": "each element's outermost atom lies at a depth of 0.0 Å for O and 0.9 Å for Ti", "note": "The lattice lengths are the unstrained crystal's, and the bare levels the strained film's.", "hse06_gap_eV": 3.37, "r2scan_rvv10_gap_without_spin_orbit_coupling_eV": 2.21, "spin_orbit_coupling_included": false, "bare_ionisation_energy_eV": 8.23, "bare_electron_affinity_eV": 4.86}, "fit": "4 cells of TiO₂(100) on 5 of CaMg₂N₂(0001), with [001] along [1-100], in 53.7 Å² and 171 atoms; the film is strained by +3.2% and −4.0% in the plane and +0.9% along its normal", "values": {"valence_offset_eV": -2.75, "conduction_offset_eV": -2.68, "work_of_separation_J_per_m2": 1.01, "shortest_distance_across_A": 2.02, "interface_dipole_eV": 1.71, "alignment": "staggered (type II), with the lower conduction edge in TiO₂ and the higher valence edge in CaMg₂N₂"}, "standard_errors": {"valence_offset_eV": 0.2, "conduction_offset_eV": 0.2, "interface_dipole_eV": 0.2}, "definitions": {"valence_offset_eV": "The film's valence edge less the substrate's.", "conduction_offset_eV": "The film's conduction edge less the substrate's.", "work_of_separation_J_per_m2": "The energy to part the interface into two relaxed slabs, with the film still strained.", "shortest_distance_across_A": "The shortest distance between an atom of the substrate and one of the film.", "interface_dipole_eV": "How far joining raises the film's levels against the substrate's, from where a common vacuum level puts them.", "standard_errors": "Rough allowances for tied endings, a field in a slab, charge in r²SCAN's bands or a semimetal's gap on the k-mesh. They aren't statistical, and leave out the method's own error."}, "search": ["the learned potential PET-MAD, with D3's dispersion, relaxed 32 placings, and has a work of separation of 1.44 J/m² for this one", "CaMg₂N₂ ends, before relaxing and in one cell of its face, in Mg, N at 0.6 Å, Ca at 2.2 Å", "TiO₂ ends, before relaxing and in one cell of its face, in O, Ti at 0.9 Å, O at 1.8 Å, O at 2.3 Å"], "other_endings": [], "bonding": "shortest distance across 2.02 Å (O–Mg, the film's atom first); contacts within 1.17 times their covalent radii and 0.7 Å of both atoms' shortest: O–Mg 7.4 per nm² at 2.02–2.16 Å", "structure": {"cell_A": [[0.0, 6.102, 0.0], [-8.808, -3.051, 0.0], [0.0, 0.0, 50.4]], "symbols": "Mg N Ca N Mg Mg N Ca N Mg Mg N Ca N Mg Mg N Ca N Mg Mg N Ca N Mg Mg N Ca N Mg Mg N Ca N Mg Mg N Ca N Mg Mg N Ca N Mg Mg N Ca N Mg Mg N Ca N Mg Mg N Ca N Mg Mg N Ca N Mg Mg N Ca N Mg Mg N Ca N Mg O Ti O O Ti O O Ti O O Ti O O Ti O O Ti O O Ti O O Ti O O Ti O O Ti O O Ti O O Ti O O Ti O O Ti O O Ti O O Ti O O Ti O O Ti O O Ti O O Ti O O Ti O O Ti O O Ti O O Ti O O Ti O O Ti O O Ti O O Ti O O Ti O O Ti O O Ti O O Ti O", "substrate_atoms": 75, "positions_from_the_learned_potential_A": [[-5.28, 1.02, 6.91], [-7.05, 2.04, 7.51], [-7.04, 0.0, 9.11], [-5.28, 1.02, 10.73], [-7.05, 2.03, 11.28], [-5.28, 1.02, 12.97], [-7.05, 2.03, 13.53], [-7.05, -0.0, 15.14], [-5.28, 1.02, 16.76], [-7.05, 2.03, 17.32], [-5.29, 1.03, 19.04], [-7.05, 2.05, 19.52], [-7.03, -0.0, 21.26], [-5.32, 1.02, 22.71], [-7.14, 2.05, 23.45], [-1.76, 1.02, 6.91], [-3.52, 2.04, 7.51], [-3.52, 0.0, 9.11], [-1.76, 1.02, 10.73], [-3.52, 2.03, 11.28], [-1.76, 1.02, 12.97], [-3.52, 2.03, 13.53], [-3.52, -0.0, 15.14], [-1.76, 1.02, 16.76], [-3.52, 2.03, 17.32], [-1.77, 1.01, 19.02], [-3.52, 2.03, 19.52], [-3.54, 0.01, 21.21], [-1.77, 1.01, 22.77], [-3.57, 2.04, 23.43], [-3.52, 4.07, 6.91], [-5.28, -1.02, 7.51], [-5.28, 3.06, 9.11], [-3.52, 4.07, 10.73], [-5.28, -1.02, 11.28], [-3.52, 4.07, 12.97], [-5.28, -1.02, 13.53], [-5.28, 3.05, 15.14], [-3.52, 4.07, 16.76], [-5.28, -1.02, 17.32], [-3.53, 4.07, 19.04], [-5.28, -1.01, 19.52], [-5.3, 3.07, 21.26], [-3.49, 4.06, 22.67], [-5.18, -0.98, 23.53], [-7.05, -2.03, 6.91], [-8.81, -1.02, 7.51], [-8.8, -3.05, 9.11], [-7.05, -2.03, 10.73], [-8.81, -1.02, 11.28], [-7.05, -2.03, 12.97], [-0.0, 2.03, 13.53], [0.0, 0.0, 15.14], [-7.05, -2.03, 16.76], [-0.0, 2.03, 17.32], [-7.04, -2.03, 19.02], [-0.0, 2.02, 19.51], [-8.79, -3.04, 21.19], [-7.01, -2.03, 22.77], [-0.0, 2.05, 23.46], [-8.81, 1.02, 6.91], [-1.76, 5.09, 7.51], [-1.75, 3.06, 9.11], [-8.81, 1.02, 10.73], [-1.76, 5.09, 11.28], [-0.0, 4.07, 12.97], [-1.76, 5.09, 13.53], [-1.76, 3.05, 15.14], [-0.0, 4.07, 16.76], [-1.76, 5.09, 17.32], [-8.8, 1.01, 19.05], [-1.76, 5.09, 19.51], [-1.76, 3.02, 21.21], [-0.01, 4.05, 22.6], [-1.72, 5.08, 23.33], [-6.25, 0.67, 43.49], [-5.72, -0.86, 42.57], [-4.53, 0.68, 41.78], [-6.83, -0.85, 41.14], [-7.87, 0.68, 40.28], [-4.26, -0.85, 39.42], [-6.46, 0.68, 38.85], [-5.62, -0.85, 37.96], [-4.75, 0.68, 37.07], [-6.95, -0.85, 36.54], [-7.83, 0.67, 35.65], [-4.3, -0.86, 34.76], [-6.5, 0.67, 34.22], [-5.62, -0.85, 33.33], [-4.75, 0.68, 32.44], [-6.95, -0.85, 31.91], [-7.83, 0.67, 31.02], [-4.26, -0.85, 30.09], [-6.47, 0.66, 29.54], [-5.63, -0.85, 28.74], [-4.61, 0.67, 27.82], [-6.71, -0.86, 27.15], [-7.83, 0.65, 26.47], [-4.17, -0.84, 25.45], [-1.85, 0.67, 43.49], [-1.32, 5.24, 42.57], [-0.13, 0.68, 41.78], [-2.43, 5.25, 41.14], [-3.46, 0.68, 40.28], [-8.67, 2.2, 39.42], [-2.05, 0.68, 38.85], [-1.22, 5.25, 37.96], [-0.35, 0.68, 37.07], [-2.55, -0.85, 36.54], [-3.42, 0.67, 35.65], [-8.7, 2.19, 34.76], [-2.1, 0.67, 34.22], [-1.22, 5.25, 33.33], [-0.35, 0.68, 32.44], [-2.55, -0.85, 31.91], [-3.42, 0.67, 31.02], [-8.67, 2.2, 30.07], [-2.07, 0.66, 29.5], [-1.23, 5.25, 28.7], [-0.22, 0.65, 27.75], [-2.33, 5.24, 27.09], [-3.48, 0.66, 26.45], [-8.16, 2.18, 25.33], [-6.25, 3.72, 43.49], [-5.72, 2.19, 42.57], [-4.53, 3.73, 41.78], [-6.83, 2.2, 41.14], [-7.87, -2.38, 40.28], [-4.26, 2.2, 39.42], [-6.46, 3.73, 38.85], [-5.62, 2.2, 37.96], [-4.75, 3.73, 37.07], [-6.95, 2.2, 36.54], [-7.83, -2.38, 35.65], [-4.3, 2.19, 34.76], [-6.5, 3.72, 34.22], [-5.62, 2.2, 33.33], [-4.75, 3.73, 32.44], [-6.95, 2.2, 31.91], [-7.83, -2.38, 31.02], [-4.25, 2.2, 30.1], [-6.46, 3.74, 29.54], [-5.65, 2.2, 28.74], [-4.62, 3.72, 27.81], [-6.73, 2.2, 27.23], [-7.83, -2.37, 26.42], [-3.97, 2.19, 25.41], [-1.85, 3.72, 43.49], [-1.32, 2.19, 42.57], [-0.13, 3.73, 41.78], [-2.43, 2.2, 41.14], [-3.46, 3.73, 40.28], [-8.67, -0.85, 39.42], [-2.05, 3.73, 38.85], [-1.22, 2.2, 37.96], [-0.35, 3.73, 37.07], [-2.55, 2.2, 36.54], [-3.42, 3.72, 35.65], [-8.7, -0.86, 34.76], [-2.1, 3.72, 34.22], [-1.22, 2.2, 33.33], [-0.35, 3.73, 32.44], [-2.55, 2.2, 31.91], [-3.42, 3.72, 31.02], [-8.67, -0.86, 30.08], [-2.07, 3.74, 29.51], [-1.26, 2.2, 28.7], [-0.22, 3.74, 27.78], [-2.33, 2.2, 27.17], [-3.5, 3.74, 26.43], [-8.45, -0.84, 25.45]], "relaxed_positions_A": [[-5.28, 1.02, 6.91], [-7.05, 2.04, 7.51], [-7.04, 0.0, 9.11], [-5.28, 1.02, 10.73], [-7.05, 2.03, 11.28], [-5.28, 1.02, 12.97], [-7.05, 2.03, 13.53], [-7.05, 0.0, 15.14], [-5.28, 1.02, 16.76], [-7.05, 2.03, 17.32], [-5.29, 1.02, 19.03], [-7.05, 2.05, 19.55], [-7.03, -0.01, 21.27], [-5.33, 1.02, 22.73], [-7.14, 2.05, 23.47], [-1.76, 1.02, 6.91], [-3.52, 2.04, 7.51], [-3.52, 0.0, 9.11], [-1.76, 1.02, 10.73], [-3.52, 2.03, 11.28], [-1.76, 1.02, 12.97], [-3.52, 2.03, 13.53], [-3.52, 0.0, 15.14], [-1.76, 1.02, 16.76], [-3.52, 2.03, 17.32], [-1.77, 1.01, 19.01], [-3.52, 2.03, 19.56], [-3.54, -0.0, 21.22], [-1.78, 1.0, 22.79], [-3.58, 2.05, 23.45], [-3.52, 4.07, 6.91], [-5.28, -1.02, 7.51], [-5.28, 3.06, 9.11], [-3.52, 4.07, 10.73], [-5.28, -1.02, 11.28], [-3.52, 4.07, 12.97], [-5.28, -1.02, 13.53], [-5.28, 3.05, 15.14], [-3.52, 4.07, 16.76], [-5.28, -1.02, 17.32], [-3.52, 4.06, 19.03], [-5.28, -1.02, 19.56], [-5.3, 3.07, 21.26], [-3.48, 4.06, 22.7], [-5.18, -0.99, 23.56], [-7.05, -2.03, 6.91], [-8.81, -1.02, 7.51], [-8.8, -3.05, 9.11], [-7.05, -2.03, 10.73], [-8.81, -1.02, 11.28], [-7.05, -2.03, 12.97], [0.0, 2.03, 13.53], [0.0, 0.0, 15.14], [-7.05, -2.03, 16.76], [0.0, 2.03, 17.32], [-7.04, -2.03, 19.02], [-0.0, 2.02, 19.55], [-8.8, -3.05, 21.19], [-7.01, -2.02, 22.81], [-0.01, 2.05, 23.49], [-8.81, 1.02, 6.91], [-1.76, 5.09, 7.51], [-1.75, 3.06, 9.11], [-8.81, 1.02, 10.73], [-1.76, 5.09, 11.28], [0.0, 4.07, 12.97], [-1.76, 5.09, 13.53], [-1.76, 3.05, 15.14], [0.0, 4.07, 16.76], [-1.76, 5.09, 17.32], [-8.8, 1.01, 19.04], [-1.76, 5.09, 19.55], [-1.76, 3.03, 21.22], [-0.02, 4.05, 22.61], [-1.72, 5.08, 23.37], [-6.23, 0.67, 43.48], [-5.7, -0.86, 42.56], [-4.51, 0.68, 41.78], [-6.81, -0.85, 41.14], [-7.85, 0.68, 40.28], [-4.25, -0.85, 39.41], [-6.44, 0.68, 38.85], [-5.61, -0.85, 37.96], [-4.73, 0.68, 37.07], [-6.93, -0.85, 36.53], [-7.81, 0.67, 35.64], [-4.28, -0.86, 34.75], [-6.48, 0.67, 34.22], [-5.61, -0.85, 33.33], [-4.73, 0.68, 32.44], [-6.93, -0.85, 31.91], [-7.81, 0.67, 31.02], [-4.27, -0.85, 30.12], [-6.47, 0.66, 29.54], [-5.61, -0.85, 28.73], [-4.6, 0.68, 27.84], [-6.71, -0.86, 27.14], [-7.83, 0.66, 26.47], [-4.17, -0.83, 25.47], [-1.83, 0.67, 43.48], [-1.3, 5.25, 42.56], [-0.11, 0.68, 41.78], [-2.41, 5.25, 41.14], [-3.45, 0.68, 40.28], [-8.65, 2.2, 39.41], [-2.03, 0.68, 38.85], [-1.2, 5.25, 37.96], [-0.33, 0.68, 37.07], [-2.53, -0.85, 36.53], [-3.41, 0.67, 35.64], [-8.68, 2.19, 34.75], [-2.08, 0.67, 34.22], [-1.2, 5.25, 33.33], [-0.33, 0.68, 32.44], [-2.53, -0.85, 31.91], [-3.41, 0.67, 31.02], [-8.67, 2.2, 30.1], [-2.07, 0.66, 29.51], [-1.21, 5.26, 28.7], [-0.21, 0.66, 27.77], [-2.32, 5.24, 27.08], [-3.47, 0.66, 26.45], [-8.19, 2.18, 25.34], [-6.23, 3.72, 43.48], [-5.7, 2.19, 42.56], [-4.51, 3.73, 41.78], [-6.81, 2.2, 41.14], [-7.85, -2.37, 40.28], [-4.25, 2.2, 39.41], [-6.44, 3.73, 38.85], [-5.61, 2.2, 37.96], [-4.73, 3.73, 37.07], [-6.93, 2.2, 36.53], [-7.81, -2.38, 35.64], [-4.28, 2.19, 34.75], [-6.48, 3.72, 34.22], [-5.61, 2.2, 33.33], [-4.73, 3.73, 32.44], [-6.93, 2.2, 31.91], [-7.81, -2.38, 31.02], [-4.26, 2.2, 30.13], [-6.47, 3.74, 29.55], [-5.63, 2.2, 28.73], [-4.61, 3.72, 27.83], [-6.73, 2.21, 27.23], [-7.83, -2.37, 26.41], [-3.99, 2.2, 25.43], [-1.83, 3.72, 43.48], [-1.3, 2.19, 42.56], [-0.11, 3.73, 41.78], [-2.41, 2.2, 41.14], [-3.45, 3.73, 40.28], [-8.65, -0.85, 39.41], [-2.03, 3.73, 38.85], [-1.2, 2.2, 37.96], [-0.33, 3.73, 37.07], [-2.53, 2.2, 36.53], [-3.41, 3.72, 35.64], [-8.68, -0.86, 34.75], [-2.08, 3.72, 34.22], [-1.2, 2.2, 33.33], [-0.33, 3.73, 32.44], [-2.53, 2.2, 31.91], [-3.41, 3.72, 31.02], [-8.67, -0.85, 30.11], [-2.07, 3.74, 29.52], [-1.24, 2.2, 28.7], [-0.21, 3.74, 27.81], [-2.34, 2.21, 27.19], [-3.49, 3.74, 26.43], [-8.48, -0.82, 25.47]], "largest_force_eV_per_A": 0.038}, "notes_on_the_results": {"warnings": ["The slab of CaMg₂N₂ carries a field, by which its levels are put 0.15 eV higher at the interface than in its middle. The values are less sure for that.", "The slab of TiO₂ carries a field, by which its levels are put 0.24 eV lower at the interface than in its middle. The values are less sure for that.", "In r²SCAN's narrower gaps the two crystals' bands overlap, so charge that passes between them may make the offsets too small."]}, "run_times": ["structure search with the learned potential PET-MAD and D3 (171 atoms): 364 s on 16 vCPUs (AMD EPYC).", "r²SCAN+rVV10 potentials and edges of a bulk crystal in our DFT code, 2 runs (5 to 6 atoms): 4 to 5 s each on 16 vCPUs (AMD EPYC).", "HSE06 band edges of a bulk crystal in our DFT code, 2 runs (5 to 6 atoms): 5 to 6 s each on 16 vCPUs (AMD EPYC).", "r²SCAN+rVV10 relaxation of a slab in our DFT code, 3 runs (75 to 171 atoms): 77 to 537 s each on 16 vCPUs (AMD EPYC, Intel Xeon).", "r²SCAN+rVV10 single point of a slab in our DFT code, 3 runs (75 to 171 atoms): 71 to 517 s each on 16 vCPUs (AMD EPYC, Intel Xeon)."]}